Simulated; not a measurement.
{"formula": "FrCuNpTe3", "space_group": "Cmcm", "property": "effective masses", "method": {"name": "r²SCAN+rVV10 without spin–orbit coupling or phonons, as the bare bands' conductivity masses, averaged over each edge's carriers at 300 K", "program": "The DFT code and BoltzTraP2 26.3.1", "known_error": "We have no test on magnets or on bands as narrow as its electrons', whose masses depend strongly on the functional, and whose real carriers often hop as small polarons."}, "notes": ["A carrier's mass is the harmonic mean over directions.", "The distance to the next band is the least at one k-point, among the states within 0.1 eV of the edge.", "The moments are held in their order, which a real crystal may have lost at 300 K. Another order, even of nearly the same energy, can halve or double a heavy mass.", "Values are capped at 50 mₑ. A heavier mass is only rough, and the interpolation's noise can make it far too light.", "The magnetic cell is 4 times as large as the crystal's primitive cell. That folds the bands, so the next band can be the same one, brought from another wavevector.", "In reality an actinide's 5f bands are much changed by spin–orbit coupling and by correlation, which are left out, so the figures for any edge that is made of them are only a rough guide.", "The remaining notes are on the crystal's structure and ground state.", "Nearly all the compounds of Fr from which the hull is built are copies of like elements' compounds, so a missing competing phase is likelier than usual.", "A partly filled 5f shell has several states in r²SCAN, and a calculation can end in one that is up to 0.1 eV per atom above the lowest, with another gap and another ranking of the magnetic orders.", "The ground state's moments on neptunium are the spins alone, without the orbital moments that spin–orbit coupling brings. The real moments on neptunium, and their order, may be quite different, or they may vanish.", "With moments on an open 5f shell, the gap in r²SCAN+rVV10 was typically one to two thirds of HSE06's in our tests, both without spin–orbit coupling, which may narrow them.", "With spin–orbit coupling a gap in r²SCAN+rVV10 is usually too narrow, so it needn't be nearer the real one than the gap without.", "r²SCAN+rVV10 can choose the wrong magnetic order, or give one to a crystal that really has none."], "caution": "Some of these results are doubtful; see the notes after them.", "values": {"electron_mass_mₑ": 4.1, "electron_masses_by_direction_mₑ": {"along c": 1.4, "along a": "over 50", "along b": "over 50"}, "electron_density_of_states_mass_mₑ": 4.6, "effective_density_of_conduction_states_at_300_K_per_cm3": 2.5e+20, "distance_to_the_next_conduction_band_of_its_spin_eV": 0.02, "hole_mass_mₑ": 1.8, "hole_masses_by_direction_mₑ": {"along a": 0.8, "along c": 3.4, "along b": 12}, "hole_density_of_states_mass_mₑ": 2.9, "effective_density_of_valence_states_at_300_K_per_cm3": 1.3e+20, "distance_to_the_next_valence_band_of_its_spin_eV": 0.0}, "structure": {"cell": {"a": 4.358, "b": 17.076, "c": 11.416}, "sites": [["Fr", "4c", 0, 0.2584, 0.25], ["Cu", "4c", 0, 0.5336, 0.25], ["Np", "4a", 0, 0, 0], ["Te", "4c", 0, 0.944, 0.25], ["Te", "8f", 0, 0.381, 0.5606]], "relaxed_in": "r²SCAN+rVV10", "starting_structure": "a guess, made by putting other elements into another crystal's structure, with its cell estimated from like compounds, by learned potentials and a fit to DFT's volumes"}, "ground_state": {"method": "r²SCAN+rVV10", "program": "dft", "energy_above_hull_meV_per_atom": 0, "magnetic_order": "antiferromagnetic"}, "notes_on_the_results": {"notes": ["Spin–orbit coupling, which is left out, takes much of r²SCAN+rVV10's gap, so the real masses may be far from these, and even several times lighter.", "Electrons: 1.44 mₑ along c, 52 along a and 58 along b, with a harmonic mean of 4.11. Their density-of-states mass, with all bands and valleys, is 4.59 mₑ. At the edge's own wavevector, the next band of its spin lies 0.12 eV higher. Among the states within 0.1 eV of the edge, that vertical distance falls to about 0.02 eV.", "The gap of these bands, 0.64 eV, is well under HSE06's, 1.12, so their edges may be other states than the real ones, or have other shapes."]}, "run_times": {"this_property": ["r²SCAN+rVV10 single point with band energies, with its SCF unconverged, 10 runs (48 atoms, 48 k-points, spin-polarised): from 27 min (bands at 14 k-points) to 73 min (bands at 129 k-points) on 32 vCPUs, summing to 9.4 h.", "r²SCAN+rVV10 single point with band energies, 10 runs (48 atoms, 48 k-points, spin-polarised): from 66 min (bands at 14 k-points) to 2.5 h (bands at 160 k-points) on 32 vCPUs (Intel Xeon), summing to 17 h.", "BoltzTraP2, band interpolation and Boltzmann transport (48 atoms, 54 bands, 349 irreducible k-points): 5 s on 4 vCPUs (AMD EPYC).", "Together these used 845 vCPU-hours."]}}